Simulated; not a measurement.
{"formula": "Na3DyI6", "space_group": "C2", "property": "orbital make-up of the electronic states", "method": {"name": "r²SCAN+rVV10, with Löwdin's projections of the states", "program": "our DFT code", "known_error": "In our tests on 61 crystals, our DFT code and VASP agreed within 0.05 eV on a centre and 1 point on a share nine times in ten, but another choice of orbitals often changes a share by 10 to 60% of itself, and typically moves a centre by 0.1 eV, or by 0.3 for an early metal's d and 0.7 for a metal's p."}, "notes": ["Our DFT code projects the states on free atoms' orbitals, made orthogonal by Löwdin's method, and our own script averages over energy, so counts and shares are approximate.", "A shell's centre is the mean energy of the middle 80% of its filled states, over all its element's atoms, and its marks are the means around their 10% and 90% points. Its count includes its share of the bonds, so a formally empty shell has one too.", "Energies are from the valence-band top, and states are counted down to −17 eV. A shell may have gaps between its marks, so its centre is a mean and needn't be a level. Weight in a distant band can pull a mark far out, and the centre too.", "The shares of the highest filled and the lowest empty state are means over any states that are degenerate with them. Those within 0.3 eV can differ, since a flatter band nearby can outweigh that state.", "The rest of the states lies in shells that aren't named, such as most elements' outer s, or in no orbital, as between the atoms. Most metals' empty p shells aren't projected on, so their neighbours' counts and shares take in part of that weight.", "The d shell of Dy is wide enough to take in part of the neighbours' states, so its weight in the filled states can be too high.", "These states are calculated without spin–orbit coupling, which would split I 5p.", "The remaining notes are on the crystal's structure and ground state.", "Dy is calculated as trivalent, with its 4f electrons held in the core, so their moment and levels are left out. Its PAW file is pslibrary's, regenerated with an added f projector that was set by agreement with VASP.", "The gap in r²SCAN+rVV10 is usually too narrow, but the 4f levels that are left out, above all Pr's and Tb's, can really lie inside a wide gap, and make the real one narrower still.", "With spin–orbit coupling a gap in r²SCAN+rVV10 is usually too narrow, so it needn't be nearer the real one than the gap without.", "The ground state's values with spin–orbit coupling are our DFT code's without it, plus the changes that VASP finds in r²SCAN, since our DFT code can't add it with our PAW files that hold 4f electrons in the core."], "caution": "The crystal's structure or ground state is in some doubt; see the notes after the results.", "values": {"filled_shells": {"Dy 5d": {"electrons_per_atom": 1.8, "centre_eV": null, "lower_mark_eV": null, "upper_mark_eV": -1.0}, "I 5p": {"electrons_per_atom": 5.5, "centre_eV": -1.15, "lower_mark_eV": -2.2, "upper_mark_eV": -0.3}}, "shares_within_0.3_eV_of_the_valence_band_top_percent": {"I 5p": 99, "Dy 5d": 1, "the rest": 1}, "shares_within_0.3_eV_of_the_conduction_band_bottom_percent": {"Dy 5d": 81, "I 5p": 9, "the rest": 10}, "shares_of_the_highest_filled_state_percent": {"I 5p": 99, "the rest": 1}, "shares_of_the_lowest_empty_state_percent": {"Dy 5d": 79, "I 5p": 7, "the rest": 14}}, "structure": {"cell": {"a": 7.747, "b": 13.344, "c": 7.688, "beta": 110.06}, "sites": [["Na", "2a", 0, 0, 0], ["Na", "2a", 0, 0.3352, 0], ["Na", "2b", 0, 0.8384, 0.5], ["Dy", "2a", 0, 0.6671, 0], ["I", "4c", 0.2433, 0.8264, 0.247], ["I", "4c", 0.2369, 0.6675, 0.7578], ["I", "4c", 0.2431, 0.5083, 0.2466]], "relaxed_in": "r²SCAN+rVV10", "starting_structure": "a guess, made by putting other elements into another crystal's structure, and relaxing or resizing it with learned potentials"}, "ground_state": {"method": "r²SCAN+rVV10", "program": "our DFT code", "energy_above_hull_meV_per_atom": 9, "magnetic_order_without_4f_moments": "none"}, "notes_on_the_results": {"notes": ["Part of Dy 5d lies far down, among the s bands, which pull its lower mark down to −9.9 eV, and can pull its centre too, which comes out at −2.32 eV, so neither is given as a value.", "The remaining notes are on the crystal's structure and ground state.", "Learned potentials relaxed some other structures of this formula and put them higher, and DFT didn't calculate them, so one may still be lower.", "The ground state's band edges weren't searched for again with spin–orbit coupling, so its gap with that may be too wide."]}, "run_times": {"this_property": ["Our DFT code, r²SCAN+rVV10 single point with density of states (10 atoms, 4×4×4 k-mesh, 648-point k-mesh for the density of states): 1.7 min on 16 vCPUs (Intel Xeon)."]}}